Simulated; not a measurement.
{"series": "Pairs of an interstitial Mn with a defect on a site of Si in silicon, at the charge 0", "what_changes": "the partner", "about": "These values are gathered from the members' own records, and the series may have further members that aren't given here. A pair of members is compared in the methods that have both. The methods disagree on it if two put it in opposite orders, each by more than any stated margin, and it's otherwise too close to tell if one is within that margin. Signs are counted likewise. A percentage is null where the mean size is within the margin. Agreement between methods doesn't show that they're right.", "quantities": [{"quantity": "the relaxation volume, in Å³", "methods_and_checks": ["Plane-wave PAW DFT, from supercells' stresses, with each method on its own lattice. Against measurements, and as a share of their mean size, HSE06 missed the volumes of 12 dopants in Si, Ge, GaAs and diamond by 20% on average, the pressure shifts of 16 levels in Si, Ge, GaAs and InP by 19%, and the traceless dipoles of 6 defects in Si and diamond by 26%, with every clear sign right. Most of those levels' shifts are largely the band's own. No other host was checked, and so no oxide or nitride."], "members": [{"member": "Au on a site of Si", "HSE06": 12.4, "DD-r²SCAN": 11.2, "r²SCAN": 10.0}, {"member": "B on a site of Si", "HSE06": -10.2, "DD-r²SCAN": -10.8, "r²SCAN": -11.7}, {"member": "Ga on a site of Si", "HSE06": 9.7, "DD-r²SCAN": 8.5, "r²SCAN": 7.6}], "agreement": {"margin": 0.7, "all methods": {"on_each_member's_sign": {"agree": 3, "disagree": 0}, "on_each_pair's_order": {"agree": 3, "disagree": 0}}, "DD-r²SCAN against HSE06": {"on_each_member's_sign": {"agree": 3, "disagree": 0}, "on_each_pair's_order": {"agree": 3, "disagree": 0}, "mean_difference": -1.0, "mean_absolute_difference_as_percent_of_the_mean_size": 9.3, "mean_absolute_difference_in_changes_between_members_as_percent_of_their_mean_size": 2.7}, "r²SCAN against HSE06": {"on_each_member's_sign": {"agree": 3, "disagree": 0}, "on_each_pair's_order": {"agree": 3, "disagree": 0}, "mean_difference": -2.0, "mean_absolute_difference_as_percent_of_the_mean_size": 18.6, "mean_absolute_difference_in_changes_between_members_as_percent_of_their_mean_size": 4.0}}}]}